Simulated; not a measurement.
{"series": "Adsorption of SiHMe3 on β-Ga₂O₃(010)", "what_changes": "how the surface is ended", "about": "These values are gathered from the members' own records, and the series may have further members that aren't given here. A pair of members is compared in the methods that have both. The methods disagree on it if two put it in opposite orders, each by more than any stated margin, and it's otherwise too close to tell if one is within that margin. Signs are counted likewise. A percentage is null where the mean size is within the margin. Agreement between methods doesn't show that they're right.", "quantities": [{"quantity": "adsorption energy, in eV", "methods_and_checks": ["Plane-wave PAW DFT, with one adsorbate in a periodic slab's cell. A learned potential proposed the poses, r²SCAN+rVV10 relaxed the best, and the other functionals took its lowest structure, which they relaxed again on metals and left as it was elsewhere, so another form may be lower in them. Each value is for the lowest structure found in which the adsorbate stays whole, counted from the clean slab and the free adsorbate, and is negative for binding. A member that reacted in every start, or in effect in its lowest structure, is missing. Reactions weren't searched for and no barrier was calculated, so a member with no remark on a lower product may be only metastable too. Members can also differ in their cell, as each one's coverage shows, and unlike surfaces in their slab's thickness and in how fully they're ended."], "members": [{"member": "bare β-Ga₂O₃(010)", "note": "0.7 per nm²; H bonded to the surface's Ga at 1.75 Å; counted from a metastable form of the clean slab; the search also met a lower product of a reaction, at -3.05 eV in r²SCAN+rVV10; its class is unchecked against measurements", "r²SCAN+rVV10": -1.17, "rev-vdW-DF2": -0.97, "RPBE-D3": -0.92, "HSE06-D3": -1.19, "ωB97M-V": -1.12}, {"member": "fluorinated β-Ga₂O₃(010), with 2.9 terminal F and 8.7 bridging F per nm²", "note": "0.7 per nm²; H bonded to the surface's Ga at 1.71 Å; counted from a metastable form of the clean slab; the search also met a lower product of a reaction, at -2.00 eV in r²SCAN+rVV10; its class is unchecked against measurements", "r²SCAN+rVV10": -1.2, "rev-vdW-DF2": -1.04, "RPBE-D3": -0.95, "HSE06-D3": -1.16, "ωB97M-V": -1.11}, {"member": "hydroxylated β-Ga₂O₃(010), with 5.8 terminal OH and 5.8 bridging OH per nm²", "note": "0.7 per nm²; H partly bonded to the surface's Ga at 2.23 Å; counted from a metastable form of the clean slab; its class is unchecked against measurements", "r²SCAN+rVV10": -0.62, "rev-vdW-DF2": -0.51, "RPBE-D3": -0.58, "HSE06-D3": -0.66, "ωB97M-V": -0.63}], "agreement": {"margin": 0.05, "all methods": {"on_each_member's_sign": {"agree": 3, "disagree": 0}, "on_each_pair's_order": {"agree": 2, "disagree": 0, "too_close_to_tell": 1}}, "rev-vdW-DF2 against r²SCAN+rVV10": {"on_each_member's_sign": {"agree": 3, "disagree": 0}, "on_each_pair's_order": {"agree": 2, "disagree": 0, "too_close_to_tell": 1}, "mean_difference": 0.157, "mean_absolute_difference_as_percent_of_the_mean_size": 15.7, "mean_absolute_difference_in_changes_between_members_as_percent_of_their_mean_size": 15.5}, "RPBE-D3 against r²SCAN+rVV10": {"on_each_member's_sign": {"agree": 3, "disagree": 0}, "on_each_pair's_order": {"agree": 2, "disagree": 0, "too_close_to_tell": 1}, "mean_difference": 0.18, "mean_absolute_difference_as_percent_of_the_mean_size": 18.1, "mean_absolute_difference_in_changes_between_members_as_percent_of_their_mean_size": 36.2}, "HSE06-D3 against r²SCAN+rVV10": {"on_each_member's_sign": {"agree": 3, "disagree": 0}, "on_each_pair's_order": {"agree": 2, "disagree": 0, "too_close_to_tell": 1}, "mean_difference": -0.00667, "mean_absolute_difference_as_percent_of_the_mean_size": 3.3, "mean_absolute_difference_in_changes_between_members_as_percent_of_their_mean_size": 13.8}, "ωB97M-V against r²SCAN+rVV10": {"on_each_member's_sign": {"agree": 3, "disagree": 0}, "on_each_pair's_order": {"agree": 2, "disagree": 0, "too_close_to_tell": 1}, "mean_difference": 0.0433, "mean_absolute_difference_as_percent_of_the_mean_size": 5.0, "mean_absolute_difference_in_changes_between_members_as_percent_of_their_mean_size": 17.2}}}]}